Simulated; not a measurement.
{"material": "amorphous Si₅₉Y₂₉Sc₁₂ oxide", "family": "silicate, aluminate and oxynitride glasses", "design": {"Al": 0, "Mg": 0, "Sr": 0, "La": 0, "Y": 29, "Sc": 12, "Ta": 0, "Ti": 0, "nitrogen": 0}, "nominal_atomic_percent": {"Si": 21.11, "Y": 10.38, "Sc": 4.29, "O": 64.22}, "method": "One small cell of this glass, which a learned potential quenched from the melt. r²SCAN in the DFT code relaxed the atoms without spin, in a cell whose volume the potential had set, and HSE06 was run on the result. A gap lies between a cell's highest filled and lowest empty levels at Γ, so tail and defect states count. The formation energy is from the elements' crystals and O₂ and N₂ molecules, with no correction. The quench is many orders of magnitude faster than any real melt's, and the glass has no hydrogen or pores, so a deposited film may be denser or lighter. This composition may crystallise or unmix when it is really melted.", "check_against_measurements": "None of these values has been checked against measurements.", "atoms_in_the_cell": {"O": 52, "Sc": 4, "Si": 17, "Y": 8}, "shows_crystalline_order": false, "formation_energy_ev_per_atom": -3.237, "r2scan_gap_ev": 4.535, "hse06_gap_ev": 5.646, "relaxation": {"converged": true, "steps": 9, "energy_change_ev": -0.136, "largest_force_left_ev_per_angstrom": 0.043}, "structure_from_the_learned_potential": {"cubic_cell_side_angstrom": 10.343, "positions_angstrom": {"O": [[10.147, 1.06, 6.324], [3.324, 8.055, 2.405], [1.395, 10.028, 4.149], [2.092, 2.827, 6.129], [3.99, 8.484, 7.819], [2.043, 10.185, 6.741], [10.229, 4.189, 1.401], [9.33, 9.176, 7.684], [9.555, 3.436, 7.365], [9.45, 7.937, 10.145], [5.867, 7.775, 6.091], [5.838, 7.76, 1.318], [4.798, 4.618, 9.262], [6.055, 6.811, 8.494], [1.517, 6.339, 2.882], [3.536, 8.988, 0.15], [1.244, 8.699, 9.137], [9.82, 6.47, 5.053], [3.775, 9.65, 5.104], [7.346, 9.188, 3.632], [6.165, 1.327, 9.393], [3.848, 6.641, 4.513], [0.37, 3.896, 4.368], [7.91, 1.031, 7.47], [9.352, 5.111, 9.404], [6.718, 2.533, 1.43], [5.426, 0.997, 6.744], [7.149, 4.466, 7.984], [1.624, 7.885, 5.642], [1.148, 3.464, 9.692], [7.119, 1.766, 4.095], [1.475, 5.933, 0.069], [5.461, 3.729, 3.199], [9.959, 1.3, 3.037], [3.277, 2.897, 1.851], [3.011, 4.217, 4.128], [8.274, 0.566, 0.642], [4.013, 5.638, 1.98], [8.331, 2.826, 9.749], [4.095, 1.855, 4.316], [6.372, 6.08, 4.376], [0.056, 6.916, 7.612], [6.461, 9.351, 8.178], [10.018, 8.866, 2.537], [5.08, 10.099, 2.098], [2.888, 1.511, 8.368], [5.018, 5.331, 6.623], [1.627, 5.367, 6.153], [8.326, 6.672, 2.579], [1.204, 0.129, 1.399], [10.26, 1.008, 8.916], [8.093, 3.983, 3.249]], "Sc": [[2.835, 9.815, 8.722], [3.487, 1.276, 6.287], [9.937, 5.389, 3.085], [1.083, 2.35, 7.861]], "Si": [[4.513, 8.769, 1.424], [7.298, 1.752, 0.132], [0.683, 6.685, 6.135], [2.223, 9.34, 5.369], [1.767, 4.091, 5.172], [0.466, 10.257, 2.868], [5.163, 6.399, 5.402], [8.583, 3.954, 8.529], [9.429, 0.447, 7.617], [5.523, 8.127, 7.708], [0.325, 4.802, 10.294], [6.419, 0.612, 7.932], [3.902, 3.096, 3.308], [6.898, 2.924, 3.014], [3.125, 6.524, 3.036], [10.129, 8.133, 8.678], [5.723, 5.25, 8.128]], "Y": [[1.35, 8.119, 0.967], [5.582, 0.079, 4.14], [8.028, 8.753, 1.477], [10.294, 1.836, 0.727], [3.214, 4.356, 0.284], [9.216, 2.356, 4.874], [7.982, 7.551, 4.686], [6.327, 5.749, 2.234]]}}, "structure_relaxed_by_dft": {"cubic_cell_side_angstrom": 10.343, "positions_angstrom": {"O": [[10.105, 0.999, 6.31], [3.323, 8.056, 2.394], [1.425, 10.086, 4.148], [2.042, 2.807, 6.118], [3.979, 8.451, 7.808], [2.099, 10.215, 6.725], [10.197, 4.22, 1.386], [9.303, 9.164, 7.724], [9.533, 3.406, 7.315], [9.472, 7.919, 10.155], [5.868, 7.761, 6.114], [5.844, 7.746, 1.318], [4.81, 4.565, 9.241], [6.032, 6.788, 8.519], [1.511, 6.324, 2.892], [3.561, 9.013, 0.152], [1.244, 8.718, 9.126], [9.816, 6.446, 5.044], [3.797, 9.584, 5.05], [7.383, 9.208, 3.666], [6.131, 1.316, 9.428], [3.809, 6.641, 4.522], [0.362, 3.891, 4.356], [7.895, 1.014, 7.534], [9.366, 5.093, 9.358], [6.735, 2.588, 1.417], [5.411, 0.934, 6.782], [7.152, 4.476, 7.945], [1.574, 7.916, 5.62], [1.148, 3.46, 9.698], [7.144, 1.777, 4.072], [1.475, 5.924, 0.076], [5.471, 3.738, 3.209], [9.936, 1.298, 3.036], [3.323, 2.88, 1.852], [3.001, 4.188, 4.13], [8.266, 0.598, 0.652], [4.015, 5.64, 1.981], [8.31, 2.829, 9.712], [4.115, 1.843, 4.32], [6.32, 6.121, 4.338], [0.061, 6.914, 7.609], [6.442, 9.326, 8.254], [10.064, 8.887, 2.524], [5.13, 10.091, 2.092], [2.902, 1.523, 8.343], [5.012, 5.331, 6.609], [1.636, 5.37, 6.135], [8.325, 6.705, 2.606], [1.215, 0.179, 1.403], [10.282, 1.008, 8.903], [8.076, 4.041, 3.228]], "Sc": [[2.855, 9.802, 8.708], [3.5, 1.313, 6.301], [9.93, 5.381, 3.094], [1.114, 2.343, 7.882]], "Si": [[4.529, 8.768, 1.429], [7.287, 1.773, 0.124], [0.677, 6.679, 6.119], [2.238, 9.354, 5.355], [1.761, 4.078, 5.167], [0.486, 10.286, 2.867], [5.137, 6.415, 5.399], [8.584, 3.943, 8.488], [9.414, 0.434, 7.64], [5.51, 8.113, 7.735], [0.322, 4.806, 10.281], [6.403, 0.588, 7.979], [3.916, 3.087, 3.319], [6.908, 2.95, 3.012], [3.115, 6.528, 3.025], [10.136, 8.126, 8.687], [5.715, 5.237, 8.117]], "Y": [[1.37, 8.152, 0.944], [5.587, 0.071, 4.142], [8.038, 8.787, 1.542], [10.269, 1.842, 0.74], [3.218, 4.332, 0.294], [9.219, 2.343, 4.908], [7.965, 7.547, 4.714], [6.337, 5.757, 2.209]]}}, "run_times": ["a learned potential's quench at 7 K/ps in LAMMPS, 4 melts to a run, 4 runs (397 atoms): 4,561 to 5,145 s each on 4 vCPUs (AMD EPYC).", "a learned potential's quench of 6 small cells in LAMMPS (81 atoms): 297 s on 4 vCPUs (AMD EPYC).", "r²SCAN relaxation, 6 runs (81 atoms): 24 to 119 s each on 16 vCPUs (AMD EPYC, Intel Xeon).", "r²SCAN single point, 6 runs (81 atoms): 6 to 13 s each on 16 vCPUs (AMD EPYC, Intel Xeon).", "HSE06 single point, 6 runs (81 atoms): 9 to 17 s each on 16 vCPUs (AMD EPYC)."]}